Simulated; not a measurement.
{"series": "Y in place of Hf, at charge -1, at the grain boundaries of HfO2 (monoclinic)", "what_changes": "the boundary", "about": "These values are gathered from the members' own records, and the series may have further members that aren't given here. A pair of members is compared in the methods that have both. The methods disagree on it if two put it in opposite orders, each by more than any stated margin, and it's otherwise too close to tell if one is within that margin. Signs are counted likewise. A percentage is null where the mean size is within the margin. Agreement between methods doesn't show that they're right.", "quantities": [{"quantity": "segregation energy, in eV: the guest's lowest form at the boundary less its lowest in the bulk, so negative where it's bound", "methods_and_checks": ["r²SCAN relaxations, from a learned potential's search, with the other methods as single points on those structures, scaled to their own lattices. They're at 0 K, with one guest in a small periodic cell. DD-PBE0 is the dielectric-dependent hybrid, with 22.0% of exact exchange, from r²SCAN's ε∞ of the crystal. A guest is kept to its named sort of site, in the bulk too, though it may prefer another. In our tests on 5 cases in oxides, twice the area moved the lowest segregation energy by 0.07 eV on average (12% of the mean size, and at most 0.29 eV). Harder searches on other potentials found a form over 0.05 eV lower, in the bulk or at the boundary, in none of 12 random cases. Our segregation energies in oxides have no lab check, as we found no usable measurement."], "members": [{"member": "(100) twin boundary", "r²SCAN": -0.06, "HSE06": -0.07, "DD-PBE0": -0.07, "PBEsol": -0.05}, {"member": "(110) twin boundary", "r²SCAN": -0.5, "HSE06": -0.45, "DD-PBE0": -0.44, "PBEsol": -0.54}, {"member": "(011) twin boundary", "note": "The cell's two grains differ in potential. The zero is in the one at smaller z, and against the other every segregation energy would change by about +0.5 eV.", "r²SCAN": -0.93, "HSE06": -0.94, "DD-PBE0": -0.93, "PBEsol": -0.9}, {"member": "(-111) twin boundary", "note": "The cell's two grains differ in potential. The zero is in the one at smaller z, and against the other every segregation energy would change by about -0.1 eV.", "r²SCAN": -0.7, "HSE06": -0.68, "DD-PBE0": -0.68, "PBEsol": -0.61}], "agreement": {"margin": 0.05, "all methods": {"on_each_member's_sign": {"agree": 3, "disagree": 0, "too_close_to_tell": 1}, "on_each_pair's_order": {"agree": 6, "disagree": 0}}, "HSE06 against r²SCAN": {"on_each_member's_sign": {"agree": 4, "disagree": 0}, "on_each_pair's_order": {"agree": 6, "disagree": 0}, "mean_difference": 0.0125, "mean_absolute_difference_as_percent_of_the_mean_size": 4.1, "mean_absolute_difference_in_changes_between_members_as_percent_of_their_mean_size": 7.5}, "DD-PBE0 against r²SCAN": {"on_each_member's_sign": {"agree": 4, "disagree": 0}, "on_each_pair's_order": {"agree": 6, "disagree": 0}, "mean_difference": 0.0175, "mean_absolute_difference_as_percent_of_the_mean_size": 4.1, "mean_absolute_difference_in_changes_between_members_as_percent_of_their_mean_size": 8.2}, "PBEsol against r²SCAN": {"on_each_member's_sign": {"agree": 3, "disagree": 0, "too_close_to_tell": 1}, "on_each_pair's_order": {"agree": 6, "disagree": 0}, "mean_difference": 0.0225, "mean_absolute_difference_as_percent_of_the_mean_size": 7.8, "mean_absolute_difference_in_changes_between_members_as_percent_of_their_mean_size": 14.6}}}]}